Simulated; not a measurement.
{"material": "amorphous Si₆₆Al₃₄ oxynitride with 7% N", "family": "silicate, aluminate and oxynitride glasses", "design": {"Al": 34, "Mg": 0, "Sr": 0, "La": 0, "Y": 0, "Sc": 0, "Ta": 0, "Ti": 0, "nitrogen": 7}, "nominal_atomic_percent": {"Si": 23.84, "Al": 12.28, "O": 59.4, "N": 4.47}, "method": "One small cell of this glass, which a learned potential quenched from the melt. r²SCAN in the DFT code relaxed the atoms without spin, in a cell whose volume the potential had set, and HSE06 was run on the result. A gap lies between a cell's highest filled and lowest empty levels at Γ, so tail and defect states count. The formation energy is from the elements' crystals and O₂ and N₂ molecules, with no correction. The quench is many orders of magnitude faster than any real melt's, and the glass has no hydrogen or pores, so a deposited film may be denser or lighter. This composition may crystallise, unmix or lose nitrogen when it is really melted.", "check_against_measurements": "None of these values has been checked against measurements.", "atoms_in_the_cell": {"Al": 10, "N": 4, "O": 47, "Si": 19}, "shows_crystalline_order": false, "formation_energy_ev_per_atom": -2.797, "r2scan_gap_ev": 4.615, "hse06_gap_ev": 5.638, "relaxation": {"converged": true, "steps": 6, "energy_change_ev": -0.082, "largest_force_left_ev_per_angstrom": 0.034}, "structure_from_the_learned_potential": {"cubic_cell_side_angstrom": 10.303, "positions_angstrom": {"Al": [[3.119, 4.123, 9.203], [5.549, 1.298, 7.031], [8.179, 4.824, 7.216], [8.786, 2.539, 2.32], [1.569, 6.09, 10.163], [4.691, 9.079, 7.47], [0.938, 5.197, 6.991], [0.404, 0.877, 4.343], [0.309, 1.824, 7.3], [8.151, 7.923, 3.477]], "N": [[8.452, 6.619, 2.155], [2.04, 5.96, 5.711], [0.838, 5.603, 1.494], [7.694, 9.959, 9.773]], "O": [[6.519, 5.177, 7.185], [9.845, 4.842, 3.776], [8.543, 8.48, 7.413], [9.761, 2.386, 3.888], [4.113, 4.693, 7.966], [6.461, 0.715, 4.067], [7.52, 2.483, 10.123], [4.486, 2.094, 2.924], [4.33, 9.596, 3.759], [0.102, 0.809, 5.967], [3.021, 5.038, 0.455], [0.075, 9.899, 3.26], [3.475, 2.505, 9.7], [2.796, 3.376, 4.689], [9.438, 1.251, 1.419], [7.051, 1.273, 7.79], [0.254, 9.281, 0.687], [4.273, 0.476, 8.09], [2.471, 0.023, 9.899], [9.498, 1.574, 8.6], [6.386, 8.005, 1.031], [3.41, 8.169, 6.823], [8.12, 7.296, 9.656], [6.943, 5.217, 0.384], [5.988, 0.394, 1.534], [2.118, 8.563, 4.542], [2.154, 3.174, 2.227], [9.017, 4.039, 1.326], [6.013, 8.386, 8.309], [9.565, 6.016, 6.907], [8.717, 4.42, 8.843], [2.24, 0.924, 3.762], [0.413, 3.582, 6.251], [2.058, 7.712, 10.019], [0.771, 8.037, 6.72], [9.133, 7.739, 4.886], [4.614, 5.144, 5.379], [1.92, 1.729, 7.874], [7.096, 2.663, 2.566], [8.288, 3.839, 5.749], [5.207, 2.85, 6.449], [3.096, 5.445, 3.174], [8.226, 9.335, 2.111], [6.612, 8.361, 4.164], [2.545, 9.199, 1.939], [5.448, 9.999, 6.103], [1.522, 5.042, 8.685]], "Si": [[1.861, 9.111, 0.45], [6.001, 1.526, 2.738], [5.746, 9.639, 4.522], [2.766, 9.556, 3.475], [6.975, 9.547, 0.973], [2.997, 2.414, 3.401], [8.0, 1.262, 9.067], [9.64, 5.411, 2.231], [2.166, 7.674, 5.939], [2.275, 4.794, 1.928], [7.455, 6.751, 0.745], [9.527, 7.647, 6.424], [7.568, 8.543, 8.719], [9.639, 3.696, 4.94], [7.991, 4.039, 10.211], [2.997, 1.194, 8.919], [9.72, 10.041, 1.815], [3.125, 5.023, 4.776], [5.158, 4.443, 6.775]]}}, "structure_relaxed_by_dft": {"cubic_cell_side_angstrom": 10.303, "positions_angstrom": {"Al": [[3.132, 4.122, 9.187], [5.558, 1.309, 7.032], [8.156, 4.818, 7.21], [8.769, 2.544, 2.323], [1.577, 6.097, 10.159], [4.694, 9.066, 7.469], [0.934, 5.19, 6.984], [0.388, 0.873, 4.366], [0.33, 1.775, 7.324], [8.135, 7.902, 3.48]], "N": [[8.445, 6.613, 2.141], [2.041, 5.958, 5.71], [0.839, 5.605, 1.5], [7.69, 9.956, 9.769]], "O": [[6.499, 5.183, 7.208], [9.83, 4.839, 3.779], [8.54, 8.488, 7.397], [9.751, 2.384, 3.901], [4.049, 4.709, 7.902], [6.488, 0.714, 4.078], [7.513, 2.486, 10.119], [4.489, 2.084, 2.948], [4.343, 9.617, 3.774], [0.134, 0.753, 5.994], [3.017, 5.051, 0.446], [0.046, 9.903, 3.282], [3.533, 2.513, 9.701], [2.794, 3.379, 4.696], [9.435, 1.259, 1.432], [7.067, 1.298, 7.781], [0.254, 9.291, 0.701], [4.283, 0.466, 8.097], [2.454, 0.039, 9.888], [9.514, 1.541, 8.618], [6.388, 8.005, 1.024], [3.402, 8.171, 6.815], [8.133, 7.294, 9.649], [6.94, 5.223, 0.359], [6.007, 0.397, 1.541], [2.122, 8.548, 4.526], [2.18, 3.167, 2.214], [9.008, 4.045, 1.328], [6.026, 8.377, 8.303], [9.556, 6.016, 6.896], [8.707, 4.405, 8.833], [2.227, 0.926, 3.774], [0.409, 3.582, 6.249], [2.057, 7.728, 10.019], [0.767, 8.052, 6.716], [9.141, 7.716, 4.874], [4.626, 5.15, 5.346], [1.948, 1.777, 7.88], [7.082, 2.667, 2.579], [8.267, 3.827, 5.745], [5.192, 2.853, 6.454], [3.083, 5.44, 3.172], [8.229, 9.329, 2.115], [6.605, 8.353, 4.169], [2.551, 9.22, 1.936], [5.475, 9.992, 6.114], [1.507, 5.052, 8.688]], "Si": [[1.856, 9.129, 0.454], [6.003, 1.518, 2.755], [5.768, 9.641, 4.539], [2.782, 9.561, 3.478], [6.98, 9.547, 0.97], [2.993, 2.412, 3.413], [7.999, 1.259, 9.069], [9.637, 5.407, 2.239], [2.156, 7.676, 5.934], [2.284, 4.788, 1.918], [7.446, 6.749, 0.731], [9.525, 7.645, 6.418], [7.575, 8.535, 8.709], [9.625, 3.698, 4.955], [7.98, 4.036, 10.201], [3.02, 1.209, 8.92], [9.714, 10.051, 1.826], [3.13, 5.024, 4.77], [5.145, 4.452, 6.752]]}}, "run_times": ["a learned potential's quench at 7 K/ps in LAMMPS, 4 melts to a run, 4 runs (399 to 401 atoms): 3,294 to 3,884 s each on 4 vCPUs (AMD EPYC).", "a learned potential's quench of 6 small cells in LAMMPS (80 atoms): 211 s on 4 vCPUs (AMD EPYC).", "r²SCAN relaxation, 6 runs (78 to 80 atoms): 16 to 44 s each on 16 vCPUs (AMD EPYC, Intel Xeon).", "r²SCAN single point, 6 runs (78 to 80 atoms): 7 to 13 s each on 16 vCPUs (AMD EPYC, Intel Xeon).", "HSE06 single point, 6 runs (78 to 80 atoms): 12 to 37 s each on 16 vCPUs (AMD EPYC, Intel Xeon)."]}